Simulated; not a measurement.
{"formula": "CsPHS3", "space_group": "Cm", "property": "Bader charges", "method": {"name": "r²SCAN+rVV10, with Bader's analysis of the density", "program": "our DFT code", "known_error": "In our tests on over 100 crystals, our DFT code's and VASP's mean charges of an element differed by 0.01 e in the median, and by about 0.3 e at most, in perchlorates, where our DFT code's match a calculation with all the electrons."}, "notes": ["Sites are numbered by element in the order of the structure's list, and are given only where an element's atoms differ by 0.05 e or more.", "A Bader charge is not an oxidation state: in a salt it's usually smaller, and in an alloy it also counts how the atoms share the space.", "Our own script averages the atoms' charges, and gives any maximum of the density on a bond between two like atoms of a non-metal or metalloid to those atoms.", "The remaining notes are on the crystal's structure and ground state.", "The gap in r²SCAN+rVV10 is typically 20 to 30% too narrow, by our tests."], "values": {"mean_charges_e": {"Cs": 0.84, "P": 1.41, "H": 0.19, "S": -0.81}, "charges_of_unlike_sites_e": {"P1": 1.28, "P2": 1.53, "S1": -0.98, "S2": -0.98, "S3": -0.89, "S4": -0.56}, "mean_basin_volumes_Å3": {"Cs": 37.3, "P": 10.9, "H": 4.4, "S": 32.1}}, "structure": {"cell": {"a": 12.598, "b": 7.231, "c": 6.646, "beta": 99.43}, "sites": [["Cs", "2a", 0, 0, 0], ["Cs", "2a", 0.3778, 0, 0.4172], ["P", "2a", 0.6624, 0, 0.0434], ["P", "2a", 0.7043, 0, 0.3866], ["H", "4b", 0.1973, 0.2726, 0.7529], ["S", "2a", 0.5068, 0, 0.9403], ["S", "2a", 0.8647, 0, 0.4527], ["S", "4b", 0.1317, 0.2641, 0.4533], ["S", "4b", 0.2433, 0.2645, 0.9633]], "relaxed_in": "r²SCAN+rVV10", "starting_structure": "a guess, made by putting other elements into another crystal's structure, and relaxing or resizing it with learned potentials"}, "ground_state": {"method": "r²SCAN+rVV10", "program": "our DFT code", "energy_above_hull_meV_per_atom": 0, "magnetic_order": "none"}, "run_times": {"this_property": ["Our DFT code, r²SCAN+rVV10 single point with Bader charges (12 atoms, 135 k-points): 21 s on 16 vCPUs (Intel Xeon)."]}}